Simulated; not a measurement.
{"formula": "NaBaBSe3", "space_group": "C2/m", "property": "orbital make-up of the electronic states", "method": {"name": "r²SCAN+rVV10, with Löwdin's projections of the states", "program": "our DFT code", "known_error": "In our tests on 61 crystals, our DFT code and VASP agreed within 0.05 eV on a centre and 1 point on a share nine times in ten, but another choice of orbitals often changes a share by 10 to 60% of itself, and typically moves a centre by 0.1 eV, or by 0.3 for an early metal's d and 0.7 for a metal's p."}, "notes": ["Our DFT code projects the states on free atoms' orbitals, made orthogonal by Löwdin's method, and our own script averages over energy, so counts and shares are approximate.", "A shell's centre is the mean energy of the middle 80% of its filled states, over all its element's atoms, and its marks are the means around their 10% and 90% points. Its count includes its share of the bonds, so a formally empty shell has one too.", "Energies are from the valence-band top, and states are counted down to −17 eV. A shell may have gaps between its marks, so its centre is a mean and needn't be a level. Weight in a distant band can pull a mark far out, and the centre too.", "The shares of the highest filled and the lowest empty state are means over any states that are degenerate with them. Those within 0.3 eV can differ, since a flatter band nearby can outweigh that state.", "The rest of the states lies in shells that aren't named, such as most elements' outer s, or in no orbital, as between the atoms. Most metals' empty p shells aren't projected on, so their neighbours' counts and shares take in part of that weight.", "The empty d shell of Ba is projected on for the shares, and not for the counts.", "The d shell of Ba is wide enough to take in part of the neighbours' states, so its weight in the filled states can be too high.", "These states are calculated without spin–orbit coupling, which would split Ba 5p and Se 4p.", "The remaining notes are on the crystal's structure and ground state.", "The gap in r²SCAN+rVV10 is typically 20 to 30% too narrow, by our tests."], "values": {"filled_shells": {"Ba 5p": {"electrons_per_atom": 6.0, "centre_eV": -12.76, "lower_mark_eV": -13.3, "upper_mark_eV": -12.2}, "B 2p": {"electrons_per_atom": 2.3, "centre_eV": null, "lower_mark_eV": null, "upper_mark_eV": -2.6}, "Se 4p": {"electrons_per_atom": 4.8, "centre_eV": -2.11, "lower_mark_eV": -5.0, "upper_mark_eV": -0.7}}, "shares_within_0.3_eV_of_the_valence_band_top_percent": {"Se 4p": 94, "Ba 5d": 4, "the rest": 2}, "shares_within_0.3_eV_of_the_conduction_band_bottom_percent": {"B 2p": 45, "Ba 5d": 26, "Se 4p": 19, "the rest": 10}, "shares_of_the_highest_filled_state_percent": {"Se 4p": 99, "the rest": 1}, "shares_of_the_lowest_empty_state_percent": {"B 2p": 48, "Ba 5d": 28, "Se 4p": 16, "the rest": 8}}, "structure": {"cell": {"a": 12.069, "b": 7.046, "c": 7.553, "beta": 104.93}, "sites": [["Na", "2a", 0, 0, 0], ["Na", "2c", 0, 0, 0.5], ["Ba", "4i", 0.3368, 0, 0.2757], ["B", "4i", 0.3324, 0, 0.7486], ["Se", "4i", 0.1931, 0, 0.8345], ["Se", "8j", 0.0994, 0.2635, 0.3016]], "relaxed_in": "r²SCAN+rVV10", "starting_structure": "a guess, made by putting other elements into another crystal's structure, and relaxing or resizing it with learned potentials"}, "ground_state": {"method": "r²SCAN+rVV10", "program": "our DFT code", "energy_above_hull_meV_per_atom": 0, "magnetic_order": "none"}, "notes_on_the_results": {"notes": ["Part of B 2p lies far down, among the s bands, which pull its lower mark down to −12.6 eV, and can pull its centre too, which comes out at −5.77 eV, so neither is given as a value.", "The highest energy at which Ba 5p holds most of the states is −12.50 eV, and the next band begins 0.05 eV above that."]}, "run_times": {"this_property": ["Our DFT code, r²SCAN+rVV10 single point with density of states, 2 runs (12 atoms, 4×4×4 k-mesh, 648-point k-mesh for the density of states): 19 to 20 s each on 16 vCPUs (AMD EPYC).", "Of these, the runs added for the analysis of the shells (methods run: r²SCAN+rVV10) used 5.1 vCPU-minutes.", "Of these, the runs added for the analysis of the band edges (methods run: r²SCAN+rVV10) used 5.3 vCPU-minutes.", "A calculation may also rest on runs that weren't added for it."]}}